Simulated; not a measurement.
{"formula": "Sc2Mg3", "space_group": "P4/mmm", "property": "magnetic ground state among collinear orders", "method": {"name": "r²SCAN", "program": "dft", "known_error": "On metals with no moment on V to Ni or in an f shell in our tests, it told rightly whether a magnet has a net moment or is an antiferromagnet in 4 of 7, gave moments to 7 of 18 that have no magnetic order, and made weak magnets' moments several times too large. Its competing phases and elements may have used any of our builds. Put on one zero, their energies agreed within 0.13 meV per atom in nine of ten, but about one magnetic run in fifty ended in another state."}, "notes": ["The moments are spins alone, and a site's is that within a sphere whose radius is about 0.4 of its atom's shortest bond.", "A label such as Sc1 counts that element's sites, in the structure's order."], "caution": "Some of these results are doubtful; see the notes after them.", "values": {"magnetic_order": "antiferromagnetic", "kind_of_order_is_decided_in_this_method": true, "net_moment_μB_per_formula_unit": 0.0, "site_moments_μB": {"Sc1": [0.25, -0.25], "Sc2": [0.22, -0.22]}, "list_of_orders": [{"order": "the ground state's order (spins opposed in none of the Sc1–Sc1 pairs at 3.56 Å, all of the Sc1–Sc2 pairs at 3.57 Å, all of the Sc2–Sc2 pairs at 3.67 Å and none of the Sc1–Sc1 pairs at 7.37 Å)", "energy_meV_per_magnetic_atom": -0.8}, {"order": "spins opposed in none of the Sc1–Sc1 pairs at 3.56 Å, all of the Sc1–Sc2 pairs at 3.57 Å, none of the Sc2–Sc2 pairs at 3.67 Å and none of the Sc1–Sc1 pairs at 7.37 Å", "energy_meV_per_magnetic_atom": 0}, {"order": "spins opposed in none of the Sc1–Sc1 pairs at 3.56 Å, all of the Sc1–Sc2 pairs at 3.57 Å, none of the Sc2–Sc2 pairs at 3.67 Å and all of the Sc1–Sc1 pairs at 7.37 Å", "energy_meV_per_magnetic_atom": 1.3}]}, "structure": {"cell": {"a": 3.564, "c": 18.193}, "sites": [["Sc", "2g", 0, 0, 0.2027], ["Sc", "2g", 0, 0, 0.3991], ["Mg", "1a", 0, 0, 0], ["Mg", "1d", 0.5, 0.5, 0.5], ["Mg", "2h", 0.5, 0.5, 0.0987], ["Mg", "2h", 0.5, 0.5, 0.3009]], "relaxed_in": "r²SCAN", "starting_structure": "a guess, made by putting other elements into another crystal's structure, and relaxing or resizing it with learned potentials"}, "ground_state": {"method": "r²SCAN", "program": "dft", "energy_above_hull_meV_per_atom": 1}, "notes_on_the_results": {"notes": ["By their coarse meshes of k-points, the list's energies can be several meV off.", "Spins are opposed in all of the Sc1–Sc2 pairs at 3.57 Å and in all of the Sc2–Sc2 pairs at 3.67 Å. DFT often gives a metal weak moments that the real one lacks, so this one's may not be real.", "This is the lowest state found from 27 collinear starts. The list's distances and energies, per Sc, are from rougher runs with fewer k-points, on the structure relaxed from parallel spins. With the full k-points, and relaxed only where that promised a gain, this state lies 0.5 meV per Sc below the state that parallel spins led to. Relaxing this order promised next to no gain, so its structure is the one to which the parallel start relaxed. Some spins of a parallel start turned over by themselves, so there is no relaxed parallel state to compare with. The list leaves out further states, from +1.6 up."]}}